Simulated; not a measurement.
{"material": "Fm-3m HfO₂(111) on P6₃/mmc WS₂(0001)", "family": "junctions of semiconductors and insulators", "design": {"substrate": "WS2", "film": "HfO2 Fm-3m", "fit": 1}, "method": "One abrupt interface between two stoichiometric slabs in vacuum, at 0 K, with the film strained to the substrate. Indices are on the axes of each space group's standard setting. Each crystal was relaxed beforehand in r²SCAN+rVV10 in VASP. The learned potential PET-MAD ranked its faces and endings, and with D3 chose the arrangement, and but for magnetic metals and some other magnets set the film's thinning and inner displacements and each slab's far face, which DFT holds as they are. r²SCAN+rVV10 in our DFT code (PAW, 480 eV, dipole correction) relaxed up to 6 Å on each side of the interface, and the same atoms of each slab alone, for up to three pairs of endings. The values are those of the pair with the highest work of separation less the cost of its two cuts, which is the potential's less what the bare slabs gain in DFT. Band edges are those of the unstrained bulk crystals in HSE06, plus any spin–orbit shift from r²SCAN in VASP, lined up by the atoms' potentials in each slab's middle, and followed to the interface along any field there.", "check_against_measurements": {"summary": "The valence offsets were compared with published measurements on 103 pairs, whatever face was measured, and the conduction offsets on 40, many of them derived from measured gaps. They were 0.91 and 0.93 eV off (root mean square). Half of the valence offsets were within 0.38 eV, but 19 missed by over 1 eV, and the worst by 3.9 eV. Sorted afterwards, those with a face that is said to be made neutral by a partly filled plane, or with a warning of a field, did no better than predicting no change, and those with a gap of over 6 eV were about 1.2 eV off. The work and the dipole are unchecked. About a fifth of the library was added after this comparison: most of its magnets, ordered alloys and semimetals, every crystal of over 24 atoms, and those with Pr, Nd or a noble gas.", "properties": {"valence offset": {"bar": "missed, with a mean error in a change of 0.92 eV, against a bar of 0.35 and 1.76 for predicting no change", "least_change_taken_as_resolved": "0.95 eV"}, "conduction offset": {"bar": "missed, with a mean error in a change of 0.70 eV, against a bar of 0.35 and 1.42 for predicting no change", "least_change_taken_as_resolved": "0.95 eV"}}}, "known_limit": "Our DFT code often warns that a k-mesh, which is shifted off Γ, lacks the crystal's symmetry. For 107 bulk crystals with that warning, the HSE06 gaps were within 0.1 eV of VASP's. Its effect on the slabs is untested.", "warnings": ["Nothing tests how far the two crystals would react in time, or whether this interface could be grown. Other faces, endings or oxygen contents can give very different values."], "substrate": {"formula": "WS2", "space_group": "P6_3/mmc", "lattice_lengths_A": [3.167, 3.167, 12.419], "face": "(0001)", "cells_in_the_ending": 1, "outer_planes_before_relaxing": "S, W at 1.6 Å", "on_the_relaxed_bare_face": "each element's outermost atom lies at a depth of 0.0 Å for S and 1.6 Å for W", "hse06_gap_eV": 1.5, "r2scan_rvv10_gap_without_spin_orbit_coupling_eV": 1.11, "spin_orbit_coupling_included": true, "bare_ionisation_energy_eV": 5.46, "bare_electron_affinity_eV": 3.95}, "film": {"formula": "HfO2", "space_group": "Fm-3m", "lattice_lengths_A": [5.038, 5.038, 5.038], "face": "(111)", "cells_in_the_ending": 1, "outer_planes_before_relaxing": "O, Hf at 0.7 Å, O at 1.5 Å, O at 2.9 Å", "on_the_relaxed_bare_face": "each element's outermost atom lies at a depth of 0.0 Å for O and 0.7 Å for Hf", "note": "The lattice lengths are the unstrained crystal's, and the bare levels the strained film's.", "hse06_gap_eV": 5.43, "r2scan_rvv10_gap_without_spin_orbit_coupling_eV": 4.29, "spin_orbit_coupling_included": true, "bare_ionisation_energy_eV": 7.66, "bare_electron_affinity_eV": 2.23}, "fit": "3 cells of HfO₂(111) on 4 of WS₂(0001), with [11-2] along [11-20], in 34.8 Å² and 111 atoms; the film is strained by +2.7% and +2.7% in the plane and −2.8% along its normal", "values": {"valence_offset_eV": -2.12, "conduction_offset_eV": 1.8, "work_of_separation_J_per_m2": 0.37, "shortest_distance_across_A": 3.04, "interface_dipole_eV": 0.08, "alignment": "straddling (type I), with the lower conduction edge in WS₂ and the higher valence edge in WS₂"}, "standard_errors": {}, "definitions": {"valence_offset_eV": "The film's valence edge less the substrate's.", "conduction_offset_eV": "The film's conduction edge less the substrate's.", "work_of_separation_J_per_m2": "The energy to part the interface into two relaxed slabs, with the film still strained.", "shortest_distance_across_A": "The shortest distance between an atom of the substrate and one of the film.", "interface_dipole_eV": "How far joining raises the film's levels against the substrate's, from where a common vacuum level puts them."}, "search": ["the learned potential PET-MAD, with D3's dispersion, relaxed 32 placings, and has a work of separation of 0.43 J/m² for this one", "WS₂ ends, before relaxing and in one cell of its face, in S, W at 1.6 Å", "HfO₂ ends, before relaxing and in one cell of its face, in O, Hf at 0.7 Å, O at 1.5 Å, O at 2.9 Å"], "other_endings": [], "bonding": "shortest distance across 3.04 Å (O–S, the film's atom first); contacts within 1.17 times their covalent radii and 0.7 Å of both atoms' shortest: none", "structure": {"cell_A": [[6.335, 0.0, 0.0], [-3.167, 5.486, 0.0], [0.0, 0.0, 56.0]], "symbols": "S W S S W S S W S S W S S W S S W S S W S S W S S W S S W S S W S S W S S W S S W S S W S S W S O Hf O O Hf O O Hf O O Hf O O Hf O O Hf O O Hf O O Hf O O Hf O O Hf O O Hf O O Hf O O Hf O O Hf O O Hf O O Hf O O Hf O O Hf O O Hf O O Hf O O Hf O", "substrate_atoms": 48, "positions_from_the_learned_potential_A": [[1.58, 0.91, 6.59], [-0.0, 1.83, 8.15], [1.58, 0.91, 9.71], [-0.0, 1.83, 12.76], [1.58, 0.91, 14.32], [-0.0, 1.83, 15.89], [1.58, 0.91, 18.97], [-0.0, 1.83, 20.53], [1.58, 0.91, 22.1], [0.02, 1.82, 25.15], [1.6, 0.9, 26.71], [0.02, 1.84, 28.27], [0.0, 3.66, 6.59], [-1.58, 4.57, 8.15], [0.0, 3.66, 9.71], [-1.58, 4.57, 12.76], [-0.0, 3.66, 14.32], [-1.58, 4.57, 15.89], [-0.0, 3.66, 18.97], [-1.58, 4.57, 20.53], [-0.0, 3.66, 22.1], [-1.57, 4.56, 25.15], [0.02, 3.65, 26.72], [-1.58, 4.56, 28.28], [4.75, 0.91, 6.59], [3.17, 1.83, 8.15], [4.75, 0.91, 9.71], [3.17, 1.83, 12.76], [4.75, 0.91, 14.32], [3.17, 1.83, 15.89], [4.75, 0.91, 18.97], [3.17, 1.83, 20.53], [4.75, 0.91, 22.1], [3.19, 1.82, 25.15], [4.78, 0.9, 26.72], [3.2, 1.81, 28.27], [3.17, 3.66, 6.59], [1.58, 4.57, 8.15], [3.17, 3.66, 9.71], [1.58, 4.57, 12.76], [3.17, 3.66, 14.32], [1.58, 4.57, 15.89], [3.17, 3.66, 18.97], [1.58, 4.57, 20.53], [3.17, 3.66, 22.1], [1.6, 4.56, 25.16], [3.18, 3.64, 26.72], [1.61, 4.56, 28.28], [0.6, 2.68, 49.41], [1.65, 4.5, 48.67], [-0.45, 4.51, 47.98], [1.66, 4.5, 46.58], [-0.46, 4.51, 45.88], [0.6, 2.68, 45.2], [-0.45, 4.51, 43.72], [0.6, 2.68, 43.04], [1.66, 4.51, 42.36], [0.6, 2.68, 40.89], [1.66, 4.51, 40.21], [-0.45, 4.51, 39.53], [1.66, 4.51, 38.07], [-0.45, 4.51, 37.39], [0.6, 2.68, 36.71], [-0.43, 4.53, 35.22], [0.61, 2.69, 34.55], [1.66, 4.5, 33.76], [0.48, 2.63, 32.44], [1.65, 4.51, 31.65], [-0.35, 4.62, 31.01], [-2.56, 4.51, 49.41], [1.65, 0.84, 48.67], [-0.45, 0.85, 47.98], [1.66, 0.85, 46.58], [-0.46, 0.85, 45.88], [-2.57, 4.51, 45.2], [-0.45, 0.85, 43.72], [-2.57, 4.51, 43.04], [1.66, 0.85, 42.36], [-2.57, 4.51, 40.89], [1.66, 0.85, 40.21], [-0.45, 0.85, 39.53], [1.66, 0.85, 38.07], [-0.45, 0.85, 37.39], [-2.57, 4.51, 36.71], [-0.45, 0.81, 35.22], [-2.58, 4.51, 34.56], [1.66, 0.86, 33.82], [-2.45, 4.43, 32.45], [1.65, 0.85, 31.74], [5.92, 0.71, 31.02], [3.77, 0.85, 49.41], [-1.51, 2.67, 48.67], [2.71, 2.68, 47.98], [-1.51, 2.68, 46.58], [2.71, 2.68, 45.88], [3.77, 0.85, 45.2], [2.71, 2.68, 43.72], [3.77, 0.85, 43.04], [-1.51, 2.68, 42.36], [3.77, 0.85, 40.89], [-1.51, 2.68, 40.21], [2.71, 2.68, 39.53], [-1.51, 2.68, 38.07], [2.71, 2.68, 37.39], [3.77, 0.85, 36.71], [2.68, 2.69, 35.23], [3.77, 0.84, 34.56], [-1.51, 2.67, 33.95], [3.79, 0.97, 32.45], [-1.52, 2.67, 31.87], [2.58, 2.72, 31.03]], "relaxed_positions_A": [[1.58, 0.91, 6.59], [-0.0, 1.83, 8.15], [1.58, 0.91, 9.71], [0.0, 1.83, 12.76], [1.58, 0.91, 14.32], [0.0, 1.83, 15.89], [1.58, 0.91, 18.97], [0.0, 1.83, 20.53], [1.58, 0.91, 22.1], [0.02, 1.82, 25.15], [1.6, 0.9, 26.71], [0.02, 1.83, 28.27], [0.0, 3.66, 6.59], [-1.58, 4.57, 8.15], [0.0, 3.66, 9.71], [-1.58, 4.57, 12.76], [0.0, 3.66, 14.32], [-1.58, 4.57, 15.89], [0.0, 3.66, 18.97], [-1.58, 4.57, 20.53], [0.0, 3.66, 22.1], [-1.58, 4.56, 25.15], [0.01, 3.65, 26.71], [-1.58, 4.56, 28.27], [4.75, 0.91, 6.59], [3.17, 1.83, 8.15], [4.75, 0.91, 9.71], [3.17, 1.83, 12.76], [4.75, 0.91, 14.32], [3.17, 1.83, 15.89], [4.75, 0.91, 18.97], [3.17, 1.83, 20.53], [4.75, 0.91, 22.1], [3.18, 1.81, 25.15], [4.77, 0.9, 26.71], [3.19, 1.81, 28.27], [3.17, 3.66, 6.59], [1.58, 4.57, 8.15], [3.17, 3.66, 9.71], [1.58, 4.57, 12.76], [3.17, 3.66, 14.32], [1.58, 4.57, 15.89], [3.17, 3.66, 18.97], [1.58, 4.57, 20.53], [3.17, 3.66, 22.1], [1.6, 4.56, 25.15], [3.18, 3.64, 26.71], [1.6, 4.56, 28.28], [0.6, 2.68, 49.49], [1.65, 4.5, 48.75], [-0.45, 4.51, 48.05], [1.66, 4.51, 46.66], [-0.46, 4.51, 45.95], [0.6, 2.68, 45.27], [-0.46, 4.51, 43.79], [0.6, 2.68, 43.11], [1.65, 4.51, 42.43], [0.6, 2.68, 40.97], [1.66, 4.51, 40.29], [-0.46, 4.51, 39.61], [1.65, 4.51, 38.14], [-0.46, 4.51, 37.46], [0.6, 2.68, 36.78], [-0.44, 4.53, 35.3], [0.61, 2.69, 34.62], [1.65, 4.51, 33.85], [0.5, 2.64, 32.53], [1.65, 4.51, 31.75], [-0.38, 4.59, 31.11], [-2.57, 4.51, 49.49], [1.65, 0.85, 48.75], [-0.45, 0.85, 48.05], [1.66, 0.85, 46.66], [-0.46, 0.85, 45.95], [-2.57, 4.51, 45.27], [-0.46, 0.85, 43.79], [-2.57, 4.51, 43.11], [1.65, 0.85, 42.43], [-2.57, 4.51, 40.97], [1.66, 0.85, 40.29], [-0.46, 0.85, 39.61], [1.65, 0.85, 38.14], [-0.46, 0.85, 37.46], [-2.57, 4.51, 36.78], [-0.45, 0.83, 35.3], [-2.58, 4.51, 34.62], [1.66, 0.85, 33.91], [-2.49, 4.45, 32.53], [1.65, 0.85, 31.83], [5.91, 0.74, 31.11], [3.77, 0.85, 49.49], [-1.52, 2.67, 48.75], [2.71, 2.68, 48.05], [-1.51, 2.68, 46.66], [2.7, 2.68, 45.95], [3.77, 0.85, 45.27], [2.71, 2.68, 43.79], [3.77, 0.85, 43.11], [-1.51, 2.68, 42.43], [3.77, 0.85, 40.97], [-1.51, 2.68, 40.29], [2.71, 2.68, 39.61], [-1.51, 2.68, 38.14], [2.71, 2.68, 37.46], [3.77, 0.85, 36.78], [2.69, 2.69, 35.3], [3.77, 0.84, 34.62], [-1.51, 2.68, 34.01], [3.78, 0.95, 32.53], [-1.52, 2.68, 31.92], [2.6, 2.71, 31.11]], "largest_force_eV_per_A": 0.057}, "run_times": ["structure search with the learned potential PET-MAD and D3 (111 atoms): 271 s on 16 vCPUs (AMD EPYC).", "r²SCAN+rVV10 potentials and edges of a bulk crystal in our DFT code, 2 runs (3 to 6 atoms): 7 s each on 16 vCPUs (AMD EPYC, Intel Xeon).", "HSE06 band edges of a bulk crystal in our DFT code, 2 runs (3 to 6 atoms): 8 to 10 s each on 16 vCPUs (AMD EPYC, Intel Xeon).", "r²SCAN+rVV10 relaxation of a slab in our DFT code, 3 runs (48 to 111 atoms): 34 to 684 s each on 16 vCPUs (AMD EPYC).", "r²SCAN+rVV10 single point of a slab in our DFT code, 3 runs (48 to 111 atoms): 27 to 218 s each on 16 vCPUs (Intel Xeon)."]}